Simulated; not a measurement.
{"formula": "HgIr2S4", "space_group": "Fd-3m", "property": "effective masses", "method": {"name": "r²SCAN without spin–orbit coupling or phonons, as the bare bands' conductivity masses, averaged over each edge's carriers at 300 K", "program": "The DFT code and BoltzTraP2 26.3.1", "known_error": "In our tests against HSE06 with spin–orbit coupling, r²SCAN's mean masses were 8% off for the electrons of 12 semiconductors and 13% off for the holes of nine, which were mostly too light."}, "notes": ["The distance to the next band is the least at one k-point, among the states within 0.1 eV of the edge.", "Spin–orbit coupling on its heavy atoms can change the masses markedly.", "Coordinates of k are in the reciprocal axes of the conventional cell."], "caution": "Some of these results are doubtful; see the notes after them.", "values": {"electron_mass_mₑ": 0.43, "electron_density_of_states_mass_mₑ": 1.5, "effective_density_of_conduction_states_at_300_K_per_cm3": 4.4e+19, "conduction_bottom_at": "near k = (0.86, 0, 0)", "distance_to_the_next_conduction_band_eV": 0.04, "hole_mass_mₑ": 1.6, "hole_density_of_states_mass_mₑ": 7.5, "effective_density_of_valence_states_at_300_K_per_cm3": 5.1e+20, "valence_top_at": "near k = (0.78, 0.67, 0)", "distance_to_the_next_valence_band_eV": 0.0}, "structure": {"origin_choice": 2, "cell": {"a": 10.242}, "sites": [["Hg", "8a", 0.125, 0.125, 0.125], ["Ir", "16d", 0.5, 0.5, 0.5], ["S", "32e", 0.2691, 0.2691, 0.2691]], "relaxed_in": "r²SCAN", "starting_structure": "a guess, made by putting other elements into a structure that a learned potential had relaxed, and scaling its cell"}, "ground_state": {"method": "r²SCAN", "program": "dft", "energy_above_hull_meV_per_atom": 0, "magnetic_order": "none"}, "notes_on_the_results": {"notes": ["HSE06 puts the conduction bottom at Γ, so the electrons' masses may differ from these.", "With spin–orbit coupling the conduction bottom is at Γ, so the electrons' masses may differ from these.", "The remaining notes are on the crystal's structure and ground state.", "Without spin–orbit coupling, a narrow gap in r²SCAN of a compound of Sb, Te, Hg or Tl can be too wide as well as too narrow."]}, "run_times": {"this_property": ["r²SCAN single point with band energies, 2 runs (14 atoms, 4×4×4 k-mesh): 8 s (bands at 2 k-points) and 12 s (bands at 16 k-points) on 4 vCPUs (Intel Xeon).", "r²SCAN single point with band energies, 5 runs (14 atoms, 4×4×4 k-mesh): from 9 s (bands at 92 k-points) to 35 s (bands at 320 k-points) on 16 vCPUs, summing to 1.8 min.", "BoltzTraP2, band interpolation and Boltzmann transport (14 atoms, 8 bands, 398 irreducible k-points): 13 s on 4 vCPUs (AMD EPYC).", "Together these used 30 vCPU-minutes."]}}